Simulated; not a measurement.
{"capacitor": "A film of wurtzite Al₀.₆₇Sc₀.₃₃N (0001), 8 cation planes thick, at the polar bulk's lattice, between Ti-ended TiN(111) electrodes, polarised upwards, with one added H atom in the layer of cation plane 3", "model": "It's a periodic stack at 0 K, which starts as one domain with abrupt, coherent interfaces, though the search may move their outermost anions. One slab of the electrode joins the film's top to the next image's bottom, which shorts the capacitor. The cell's area is 55.3 Å², each plane has 6 of the film's cations, and the electrodes are strained onto it. The alloy is one ordered arrangement, with the same composition in every layer, and its rarer cations in zigzag chains of neighbours across the film, so its gap can differ from a random alloy's. Unless a change is named, the film starts stoichiometric, in whole bilayers. Polarisation is counted from the flat, layered form's, so it points to the metal-polar face.", "method": "Plane-wave PAW DFT in VASP 6.6.1 at 520 eV, with 3 irreducible k-points, Gaussian smearing of 0.15 eV and no spin. For each face the learned potential PET-MAD proposed structures, from a basin-hopping search of the registry and the outermost atoms' places, at one orientation of the electrode. Where it found several low ones, they were ranked by three DFT steps each, in a film of 6 cation planes whose middle was held as in the bulk. The whole stack's atoms and its third cell vector were then relaxed in r²SCAN+rVV10, with PET-MAD proposing the steps. Every other method is a single point on that structure. In that relaxed stack PET-MAD tried 24 places for the atom. After three DFT steps its best starts had 0.00 eV and 0.12 eV over the one that was relaxed in r²SCAN+rVV10, as a neutral cell. The defect repeats every 55 Å² (1.8×10¹⁴ cm⁻²), with its nearest image 5.6 Å away. A defect can trade electrons with the electrodes, and a charged one is then a sheet of charge, which can cost more than a dilute one would. The H comes from H₂ at 0 K, with no zero-point energy or correction of the molecule's binding. Where atoms took each other's sites, the defect is given where it ended. The bands' shifts are those of the electrostatic potential at the cations. A barrier is the distance from the Fermi level to the film's band edge, extrapolated to its outermost cations along the straight line of the electrostatic potential at its middle's atoms, whose slope is the field. In a polar (001) fluorite that line is fitted with a tail from each face, which falls to 31% a plane, so its field is the one that the middle would have without the faces' distortions. r²SCAN+rVV10's edges are those of a crystal that repeats the film's middle, on a Γ-centred mesh and without spin–orbit coupling. A layer's offset is null where it lacks a fifth or more of the bulk's anions.", "known_errors": "These energies have no measured values to be checked against. Faces of nearly the same energy can have very different barriers, and the search can miss a lower one. Between HfO₂, Hf₀.₅Zr₀.₅O₂ and ZrO₂ on one electrode, beyond the usual shift between those films, 30% of the barriers differed by over 0.25 eV (14% of their mean), and the worst by 2.5 eV, which can reverse the change on switching. So such a difference may come from the face that was found, and not from the film or electrode.", "numerical_checks": "The relaxation took 5 DFT points, and left a largest force of 0.017 eV/Å. A single point with spin ended with no moment over 0.05 µB.", "doubts": ["The electrode is strained by up to 5.6%."], "the_film's_bulk": {"lattice": "stress-free", "atoms_in_its_cell": 12, "that_cell's_r²SCAN+rVV10_edges_A": [5.636, 5.657, 4.96], "angles_deg": [90.0, 90.0, 119.9], "gaps_eV": {"r²SCAN+rVV10": 3.28, "PBEsol": 2.8, "LDA": 2.75, "RPBE": 2.94, "TASK": 3.93, "HSE06": 4.2}, "the_polar_phase's_r²SCAN+rVV10_polarisation_across_the_film_uC_per_cm2": 106.3, "its_PBEsol_optical_permittivity": 5.7}, "the_electrodes": {"crystal": "rock-salt TiN", "face": "Ti-ended TiN(111)", "r²SCAN+rVV10_bulk_a_b_c_A": [4.222, 4.222, 4.222], "principal_strains_to_fit_the_film_percent": [-5.1, -5.6], "atomic_planes": 7, "atoms_in_its_first_plane": {"Ti": 8}}, "energy_to_make_it_eV": {"r²SCAN+rVV10": 1.66, "PBEsol": 1.41, "LDA": 1.31, "RPBE": 1.65, "the_methods_agree_in_sign": "yes", "PBEsol_on_a_finer_k-mesh": 1.42}, "without_the_defect": {"outcome": "It stays polar, with 106% of the bulk's polarisation across its middle.", "r²SCAN+rVV10_barriers_at_the_bottom_and_top_eV": {"for_electrons": [0.73, 1.78], "for_holes": [2.67, 1.62]}, "r²SCAN+rVV10_upward_field_MV_per_cm": 6.0}, "r²SCAN+rVV10_surroundings": {"the_moved_or_added_atom": {"height_above_the_bottom_cation_plane_A": 4.04, "its_nearest_atoms_A": "N 1.03; Al 2.05; Al 2.06; Al 2.08; N 2.27; N 2.32; Sc 2.61; N 2.62", "Bader_charge_e": 0.37}, "electrons_that_the_electrode's_own_atoms_gain_at_the_bottom_and_top_by_Bader": [0.27, 0.01], "cation_planes_from_the_bottom": {"height_A": [0.0, 2.43, 4.98, 7.5, 10.02, 12.53, 15.03, 17.55], "cations'_offset_above_their_layer's_anions_A": [0.57, 0.45, 0.55, 0.57, 0.57, 0.56, 0.55, 0.59], "that_offset_in_the_bulk_A": [0.5, 0.5, 0.5, 0.5, 0.5, 0.5, 0.5, 0.5], "states_at_the_Fermi_level_per_eV_and_cation": [0.051, 0.012, 0.0017, 0.00016, 0.00018, 0.00085, 0.0054, 0.018], "cations'_mean_Bader_charge_e": [2.13, 2.23, 2.23, 2.22, 2.22, 2.22, 2.22, 1.72], "that_offset_without_the_defect_A": [0.63, 0.53, 0.53, 0.54, 0.54, 0.54, 0.53, 0.56], "the_defect's_shift_of_the_bands_against_the_Fermi_level_eV": [-0.11, -0.48, -0.86, -0.59, -0.46, -0.33, -0.19, -0.09]}}, "r²SCAN+rVV10_structure": {"formula": "Sc16N72Al32Ti32H1", "cell_A": [[5.636, 0.0, 0.0], [0.0, 9.81, 0.0], [0.177, -4.896, 30.068]], "only_these_atoms_are_printed": "those within 4.5 Å of the defect", "atoms_x_y_z_A": "Al 5.61 6.57 -0.01; Al 2.78 8.15 -0.01; N 0.15 6.75 1.85; N 2.96 7.96 1.86; N 2.67 4.91 2.21; N 5.48 0.01 2.23; Sc 1.99 0.02 2.27; Sc 4.80 4.89 2.27; Al 4.72 8.14 2.42; Al 1.88 6.60 2.53; H 4.05 7.02 4.04; N 4.55 7.87 4.35; N 1.83 6.72 4.41; N 2.05 0.02 4.52; N 4.90 4.91 4.52; Sc 5.59 9.81 4.81; Sc 2.81 4.87 4.87; Al 0.04 3.24 5.03; Al 0.12 6.49 5.08; Al 2.74 8.20 5.08; N 0.11 6.69 6.91; N 2.91 8.05 6.91; N 5.49 9.80 6.95; N 2.69 4.91 7.02; Sc 4.76 4.90 7.47; Al 4.70 8.15 7.52; Al 1.89 6.58 7.53"}, "run_times": ["r²SCAN+rVV10 relaxation of the film's bulk crystal in VASP (12 atoms): 1,844 s on 32 vCPUs (AMD EPYC).", "r²SCAN+rVV10, PBEsol, LDA, RPBE, TASK band edges of the film's bulk crystal in VASP (12 atoms): 82 s on 32 vCPUs (Intel Xeon).", "HSE06 band edges of the film's bulk crystal in VASP (12 atoms): 927 s on 32 vCPUs (AMD EPYC).", "r²SCAN+rVV10 Berry phases and PBEsol optical permittivity of the film's bulk crystal in VASP (12 atoms): 672 s on 32 vCPUs (AMD EPYC).", "r²SCAN+rVV10 relaxation of an electrode's bulk crystal in VASP (8 atoms): 752 s on 16 vCPUs (AMD EPYC).", "r²SCAN+rVV10 relaxation and single points of a molecule in VASP (2 atoms): 117 s on 16 vCPUs (AMD EPYC).", "search for an interface's structure with the learned potential PET-MAD, 2 runs (104 atoms): 495 to 572 s each on 32 vCPUs (AMD EPYC, Intel Xeon).", "first relaxation of a capacitor with the learned potential PET-MAD, 5 runs (128 to 152 atoms): 16 to 29 s each on 8 vCPUs (AMD EPYC).", "r²SCAN+rVV10 relaxation of a capacitor in VASP, with steps from PET-MAD, 8 runs (128 to 153 atoms): 1,398 to 3,572 s each on 32 vCPUs (AMD EPYC, Intel Xeon).", "search for a defect's site with the learned potential PET-MAD (152 atoms): 92 s on 32 vCPUs (AMD EPYC).", "r²SCAN+rVV10 single point of a capacitor in VASP, with Bader charges by critic2, 2 runs (152 to 153 atoms): 1,142 to 1,287 s each on 32 vCPUs (AMD EPYC, Intel Xeon).", "PBEsol, LDA, RPBE single points of a capacitor in VASP, 2 runs (152 to 153 atoms): 909 to 1,603 s each on 32 vCPUs (Intel Xeon).", "PBEsol single point of a capacitor in VASP, 2 runs (152 to 153 atoms): 941 to 1,187 s each on 32 vCPUs (AMD EPYC, Intel Xeon).", "r²SCAN+rVV10 single point of a capacitor with spin in VASP, 2 runs (152 to 153 atoms): 2,410 to 2,664 s each on 32 vCPUs (AMD EPYC).", "TASK single point of a capacitor in VASP (152 atoms): 976 s on 32 vCPUs (AMD EPYC).", "r²SCAN+rVV10 band edges and Berry phase of a crystal that repeats the film's middle in VASP (12 atoms): 92 s on 32 vCPUs (AMD EPYC)."]}